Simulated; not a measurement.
{"material": "F-43m YNiBi(110) on I-42d ZnGeP₂(110)", "family": "junctions of semiconductors and insulators", "design": {"substrate": "ZnGeP2", "film": "YNiBi", "fit": 1}, "method": "One abrupt interface between two stoichiometric slabs in vacuum, at 0 K, with the film strained to the substrate. Each crystal was relaxed beforehand in r²SCAN+rVV10 in VASP. The learned potential PET-MAD ranked its faces and endings, and with D3 chose the arrangement, and but for a ferromagnet set the film's thinning and inner displacements and each slab's far face, which DFT holds as they are. r²SCAN+rVV10 in our DFT code (PAW, 480 eV, dipole correction) relaxed up to 6 Å on each side of the interface, and the same atoms of each slab alone, for up to three pairs of endings. The values are those of the pair with the highest work of separation less what its two cuts cost in the potential. Band edges are those of the unstrained bulk crystals in HSE06, plus any spin–orbit shift from r²SCAN in VASP, lined up by the atoms' potentials in each slab's middle, and followed to the interface along any field there.", "check_against_measurements": {"summary": "The valence offsets were compared with published measurements on 103 pairs, whatever face was measured, and the conduction offsets on 40, many of them derived from measured gaps. They were 0.91 and 0.93 eV off (root mean square). Half of the valence offsets were within 0.38 eV, but 19 missed by over 1 eV, and the worst by 3.9 eV. Sorted afterwards, those with a face that is said to be made neutral by a partly filled plane, or with a warning of a field, did no better than predicting no change, and those with a gap of over 6 eV were about 1.2 eV off. The work and the dipole are unchecked. About a fifth of the library was added after this comparison: most of its magnets, ordered alloys and semimetals, every crystal of over 24 atoms, and those with Pr, Nd or a noble gas.", "properties": {"valence offset": {"bar": "missed, with a mean error in a change of 0.92 eV, against a bar of 0.35 and 1.76 for predicting no change", "least_change_taken_as_resolved": "0.95 eV"}, "conduction offset": {"bar": "missed, with a mean error in a change of 0.70 eV, against a bar of 0.35 and 1.42 for predicting no change", "least_change_taken_as_resolved": "0.95 eV"}}}, "known_limit": "Our DFT code often warns that a k-mesh, which is shifted off Γ, lacks the crystal's symmetry. For 107 bulk crystals with that warning, the HSE06 gaps were within 0.1 eV of VASP's. Its effect on the slabs is untested.", "warnings": ["Spin–orbit coupling may close or invert YNiBi's gap, which these edges don't allow for, so they may be out by a few tenths of an eV.", "Nothing tests whether the two crystals would react, or whether this interface could be grown. Other faces, endings or oxygen contents can give very different values."], "substrate": {"formula": "ZnGeP2", "space_group": "I-42d", "lattice_lengths_A": [5.432, 5.432, 10.681], "face": "(110)", "cells_in_the_ending": 1, "outer_planes_before_relaxing": "ZnGeP₂, ZnGeP₂ at 1.9 Å", "hse06_gap_eV": 1.87, "spin_orbit_coupling_included": true, "bare_ionisation_energy_eV": 5.69, "bare_electron_affinity_eV": 3.83}, "film": {"formula": "YNiBi", "space_group": "F-43m", "lattice_lengths_A": [6.427, 6.427, 6.427], "face": "(110)", "cells_in_the_ending": 1, "outer_planes_before_relaxing": "YNiBi, YNiBi at 2.3 Å", "hse06_gap_eV": 0.22, "spin_orbit_coupling_included": true, "bare_ionisation_energy_eV": 3.63, "bare_electron_affinity_eV": 3.41}, "fit": "3 cells of YNiBi(110) on 2 of ZnGeP₂(110), with [1-1-2] along [1-10], in 82.1 Å² and 186 atoms; the film is strained by −2.4% and −4.0% in the plane and +2.5% along its normal", "values": {"valence_offset_eV": 0.78, "conduction_offset_eV": -0.87, "work_of_separation_J_per_m2": 1.69, "shortest_distance_across_A": 2.2, "interface_dipole_eV": -1.28, "alignment": "straddling (type I), with the lower conduction edge in YNiBi and the higher valence edge in YNiBi"}, "standard_errors": {}, "definitions": {"valence_offset_eV": "The film's valence edge less the substrate's.", "conduction_offset_eV": "The film's conduction edge less the substrate's.", "work_of_separation_J_per_m2": "The energy to part the interface into two relaxed slabs, with the film still strained.", "shortest_distance_across_A": "The shortest distance between an atom of the substrate and one of the film.", "interface_dipole_eV": "How far joining raises the film's levels against the substrate's, from where a common vacuum level puts them."}, "search": ["the learned potential PET-MAD, with D3's dispersion, relaxed 32 placings, and has a work of separation of 1.65 J/m² for this one", "ZnGeP₂ ends, before relaxing and in one cell of its face, in ZnGeP₂, ZnGeP₂ at 1.9 Å", "YNiBi ends, before relaxing and in one cell of its face, in YNiBi, YNiBi at 2.3 Å"], "other_endings": [], "bonding": "shortest distance across 2.20 Å (Ni–P, the film's atom first); contacts within 1.17 times their covalent radii and 0.7 Å of both atoms' shortest: Ni–P 2.4 per nm² at 2.20–2.30 Å, Ni–Ge 2.4 per nm² at 2.30–2.43 Å, Y–P 3.7 per nm² at 2.73–3.13 Å, Y–Ge 1.2 per nm² at 3.00 Å, Y–Zn 2.4 per nm² at 3.11–3.44 Å, Bi–Zn 1.2 per nm² at 3.12 Å", "structure": {"cell_A": [[4.486, 6.237, 0.0], [-8.672, 6.237, 0.0], [0.0, 0.0, 60.48]], "symbols": "P Zn Ge P P Zn Ge P P Zn Ge P P Zn Ge P P Zn Ge P P Zn Ge P P Zn Ge P P Zn Ge P P Zn Ge P P Zn Ge P P Zn Ge P P Zn Ge P P Zn Ge P P Zn Ge P P Zn Ge P P Zn Ge P P Zn Ge P P Zn Ge P P Zn Ge P P Zn Ge P P Zn Ge P P Zn Ge P P Zn Ge P P Zn Ge P Y Ni Bi Y Ni Bi Y Ni Bi Y Ni Bi Y Ni Bi Y Ni Bi Y Ni Bi Y Ni Bi Y Ni Bi Y Ni Bi Y Ni Bi Y Ni Bi Y Ni Bi Y Ni Bi Y Ni Bi Y Ni Bi Y Ni Bi Y Ni Bi Y Ni Bi Y Ni Bi Y Ni Bi Y Ni Bi Y Ni Bi Y Ni Bi Y Ni Bi Y Ni Bi Y Ni Bi Y Ni Bi Y Ni Bi Y Ni Bi", "substrate_atoms": 96, "positions_from_the_learned_potential_A": [[-5.49, 8.64, 7.7], [-1.38, 3.27, 8.41], [-5.65, 6.55, 8.43], [-1.11, 5.59, 7.94], [2.27, 5.44, 9.93], [-6.38, 9.32, 9.84], [4.45, 6.24, 9.93], [0.05, 2.34, 9.99], [-1.04, 5.46, 11.87], [-5.4, 6.23, 11.89], [-1.04, 3.13, 11.89], [-5.34, 8.59, 11.87], [0.05, 2.35, 13.78], [0.0, 0.0, 13.8], [-6.43, 9.36, 13.8], [2.27, 5.44, 13.82], [-5.35, 8.56, 15.71], [-1.05, 3.12, 15.72], [-5.38, 6.24, 15.72], [-1.0, 5.47, 15.74], [2.29, 5.47, 17.63], [-6.43, 9.36, 17.64], [0.0, 0.0, 17.64], [0.03, 2.33, 17.66], [-1.02, 5.44, 19.55], [-5.38, 6.24, 19.56], [-1.05, 3.12, 19.56], [-5.34, 8.59, 19.58], [0.05, 2.35, 21.47], [0.0, 0.0, 21.48], [-6.43, 9.36, 21.48], [2.27, 5.44, 21.5], [-5.35, 8.56, 23.39], [-1.05, 3.12, 23.4], [-5.38, 6.24, 23.4], [-1.0, 5.47, 23.42], [2.36, 5.38, 25.26], [-6.4, 9.26, 25.41], [-8.62, 6.22, 25.35], [0.05, 2.3, 25.31], [-0.95, 5.42, 27.09], [1.26, 6.26, 27.09], [-1.08, 3.09, 27.16], [-5.47, 8.58, 27.5], [-0.21, 2.59, 29.23], [-0.09, 0.27, 29.05], [2.11, 3.39, 29.46], [2.08, 5.86, 29.23], [1.09, 8.64, 7.7], [-3.47, 9.51, 8.41], [0.93, 6.55, 8.43], [-7.69, 5.59, 7.94], [-4.31, 5.44, 9.93], [0.19, 9.32, 9.84], [-2.12, 6.24, 9.93], [-2.05, 8.58, 9.99], [-3.13, 11.7, 11.87], [1.18, 6.23, 11.89], [-3.14, 9.37, 11.89], [-3.25, 2.36, 11.87], [-2.05, 8.59, 13.78], [-2.09, 6.24, 13.8], [0.15, 9.36, 13.8], [-4.31, 5.44, 13.82], [1.22, 8.56, 15.71], [-3.14, 9.36, 15.72], [1.2, 6.24, 15.72], [-7.58, 5.47, 15.74], [-4.29, 5.47, 17.63], [0.15, 9.36, 17.64], [-2.09, 6.24, 17.64], [-2.06, 8.56, 17.66], [-3.11, 11.68, 19.55], [1.2, 6.24, 19.56], [-3.14, 9.36, 19.56], [-3.24, 2.35, 19.58], [-2.05, 8.59, 21.47], [-2.09, 6.24, 21.48], [0.15, 9.36, 21.48], [-4.31, 5.44, 21.5], [1.22, 8.56, 23.39], [-3.14, 9.36, 23.4], [1.2, 6.24, 23.4], [-7.58, 5.47, 23.42], [-4.33, 5.55, 25.39], [-4.43, 3.21, 25.22], [-2.12, 6.27, 25.29], [-2.13, 8.6, 25.34], [-3.1, 11.67, 27.33], [-5.31, 6.17, 27.56], [-3.27, 9.32, 27.27], [1.22, 8.57, 26.99], [-2.17, 8.46, 29.12], [-2.26, 6.11, 28.83], [0.21, 8.83, 29.04], [-4.17, 5.02, 29.58], [-1.84, 10.76, 52.61], [-2.7, 8.13, 52.43], [-4.79, 9.73, 52.78], [-4.09, 7.63, 50.32], [-4.89, 5.03, 50.33], [-1.16, 8.68, 50.29], [-1.84, 10.75, 47.98], [-2.64, 8.15, 47.98], [-4.81, 9.71, 47.98], [-4.09, 7.63, 45.65], [-4.89, 5.03, 45.65], [-1.18, 8.67, 45.65], [-1.84, 10.75, 43.32], [-2.64, 8.15, 43.32], [-4.81, 9.71, 43.32], [-4.09, 7.63, 40.99], [-4.89, 5.03, 40.99], [-1.18, 8.67, 40.99], [-1.84, 10.75, 38.67], [-2.64, 8.15, 38.67], [-4.81, 9.71, 38.66], [-4.08, 7.61, 36.32], [-4.88, 5.04, 36.34], [-1.19, 8.68, 36.35], [-6.32, 4.55, 34.04], [-2.65, 8.11, 33.99], [-4.78, 9.66, 33.96], [-3.98, 7.68, 31.29], [-4.82, 5.07, 31.69], [-1.02, 8.71, 31.96], [0.95, 2.44, 52.61], [-4.1, 12.29, 52.43], [2.49, 7.65, 52.78], [3.19, 5.55, 50.32], [-6.28, 9.19, 50.33], [-7.04, 6.6, 50.29], [0.95, 2.44, 47.98], [-4.04, 12.31, 47.98], [2.46, 7.63, 47.98], [3.19, 5.56, 45.65], [-6.28, 9.19, 45.65], [-7.06, 6.6, 45.65], [0.95, 2.44, 43.32], [-4.04, 12.31, 43.32], [2.46, 7.63, 43.32], [3.19, 5.56, 40.99], [-6.28, 9.19, 40.99], [-7.06, 6.6, 40.99], [0.95, 2.44, 38.67], [-4.04, 12.31, 38.67], [2.46, 7.63, 38.66], [3.19, 5.54, 36.32], [-6.28, 9.18, 36.34], [-7.06, 6.6, 36.35], [0.97, 2.43, 33.99], [-4.03, 12.31, 34.01], [-1.99, 1.45, 34.04], [3.12, 5.56, 31.74], [-6.21, 9.13, 31.69], [-7.05, 6.54, 31.63], [-0.45, 6.6, 52.61], [-1.31, 3.97, 52.43], [-3.4, 5.57, 52.78], [-2.69, 3.47, 50.32], [0.99, 7.11, 50.33], [0.23, 4.52, 50.29], [-0.45, 6.6, 47.98], [-1.25, 4.0, 47.98], [-3.42, 5.56, 47.98], [-2.69, 3.48, 45.65], [1.0, 7.11, 45.65], [0.22, 4.52, 45.65], [-0.45, 6.6, 43.32], [-1.25, 4.0, 43.32], [-3.42, 5.56, 43.32], [-2.69, 3.48, 40.99], [1.0, 7.11, 40.99], [0.22, 4.52, 40.99], [-0.45, 6.6, 38.67], [-1.25, 4.0, 38.67], [-3.42, 5.56, 38.66], [-2.7, 3.5, 36.33], [1.01, 7.12, 36.39], [0.22, 4.51, 36.35], [-0.36, 6.61, 34.08], [-1.27, 4.02, 34.03], [-3.39, 5.57, 33.9], [-2.5, 3.33, 31.36], [0.7, 7.06, 30.63], [0.2, 4.64, 31.83]], "relaxed_positions_A": [[-5.49, 8.64, 7.7], [-1.38, 3.27, 8.41], [-5.65, 6.55, 8.43], [-1.11, 5.59, 7.94], [2.27, 5.44, 9.93], [-6.38, 9.32, 9.84], [4.45, 6.24, 9.93], [0.05, 2.34, 9.99], [-1.04, 5.46, 11.87], [-5.4, 6.23, 11.89], [-1.04, 3.13, 11.89], [-5.34, 8.59, 11.87], [0.05, 2.35, 13.78], [0.0, 0.0, 13.8], [-6.43, 9.36, 13.8], [2.27, 5.44, 13.82], [-5.35, 8.56, 15.71], [-1.05, 3.12, 15.72], [-5.38, 6.24, 15.72], [-1.0, 5.47, 15.74], [2.29, 5.47, 17.63], [-6.43, 9.36, 17.64], [0.0, 0.0, 17.64], [0.03, 2.33, 17.66], [-1.02, 5.44, 19.55], [-5.38, 6.24, 19.56], [-1.05, 3.12, 19.56], [-5.34, 8.59, 19.58], [0.05, 2.35, 21.47], [0.0, 0.0, 21.48], [-6.43, 9.36, 21.48], [2.27, 5.44, 21.5], [-5.35, 8.56, 23.39], [-1.05, 3.12, 23.4], [-5.38, 6.24, 23.4], [-1.0, 5.47, 23.42], [2.36, 5.37, 25.26], [-6.39, 9.25, 25.4], [-8.62, 6.21, 25.36], [0.05, 2.29, 25.31], [-0.96, 5.41, 27.09], [1.26, 6.24, 27.07], [-1.09, 3.08, 27.17], [-5.47, 8.6, 27.51], [-0.22, 2.6, 29.24], [-0.13, 0.28, 29.03], [2.11, 3.39, 29.48], [2.04, 5.86, 29.23], [1.09, 8.64, 7.7], [-3.47, 9.51, 8.41], [0.93, 6.55, 8.43], [-7.69, 5.59, 7.94], [-4.31, 5.44, 9.93], [0.19, 9.32, 9.84], [-2.12, 6.24, 9.93], [-2.05, 8.58, 9.99], [-3.13, 11.7, 11.87], [1.18, 6.23, 11.89], [-3.14, 9.37, 11.89], [-3.25, 2.36, 11.87], [-2.05, 8.59, 13.78], [-2.09, 6.24, 13.8], [0.15, 9.36, 13.8], [-4.31, 5.44, 13.82], [1.22, 8.56, 15.71], [-3.14, 9.36, 15.72], [1.2, 6.24, 15.72], [-7.58, 5.47, 15.74], [-4.29, 5.47, 17.63], [0.15, 9.36, 17.64], [-2.09, 6.24, 17.64], [-2.06, 8.56, 17.66], [-3.11, 11.68, 19.55], [1.2, 6.24, 19.56], [-3.14, 9.36, 19.56], [-3.24, 2.35, 19.58], [-2.05, 8.59, 21.47], [-2.09, 6.24, 21.48], [0.15, 9.36, 21.48], [-4.31, 5.44, 21.5], [1.22, 8.56, 23.39], [-3.14, 9.36, 23.4], [1.2, 6.24, 23.4], [-7.58, 5.47, 23.42], [-4.33, 5.53, 25.38], [-4.45, 3.21, 25.22], [-2.12, 6.27, 25.29], [-2.15, 8.6, 25.37], [-3.09, 11.67, 27.35], [-5.31, 6.18, 27.52], [-3.27, 9.32, 27.31], [1.21, 8.56, 26.99], [-2.12, 8.44, 29.17], [-2.25, 6.09, 28.85], [0.24, 8.85, 29.04], [-4.15, 5.01, 29.6], [-1.84, 10.78, 52.6], [-2.71, 8.16, 52.42], [-4.79, 9.76, 52.77], [-4.09, 7.66, 50.32], [-4.89, 5.06, 50.32], [-1.17, 8.71, 50.29], [-1.85, 10.78, 47.97], [-2.65, 8.18, 47.97], [-4.82, 9.74, 47.97], [-4.09, 7.66, 45.65], [-4.89, 5.06, 45.64], [-1.18, 8.7, 45.64], [-1.85, 10.78, 43.32], [-2.65, 8.18, 43.32], [-4.82, 9.74, 43.32], [-4.09, 7.66, 40.99], [-4.89, 5.06, 40.99], [-1.18, 8.7, 40.99], [-1.85, 10.78, 38.66], [-2.65, 8.18, 38.66], [-4.82, 9.74, 38.66], [-4.08, 7.64, 36.3], [-4.89, 5.07, 36.34], [-1.18, 8.71, 36.34], [-6.36, 4.6, 34.06], [-2.6, 8.16, 33.95], [-4.79, 9.67, 33.95], [-4.03, 7.66, 31.33], [-4.82, 5.04, 31.69], [-0.99, 8.78, 31.96], [0.95, 2.47, 52.6], [-4.1, 12.32, 52.42], [2.48, 7.68, 52.77], [3.18, 5.58, 50.32], [-6.29, 9.22, 50.32], [-7.05, 6.63, 50.29], [0.94, 2.47, 47.97], [-4.04, 12.34, 47.97], [2.46, 7.66, 47.97], [3.19, 5.58, 45.65], [-6.28, 9.22, 45.64], [-7.06, 6.62, 45.64], [0.94, 2.47, 43.32], [-4.04, 12.34, 43.32], [2.46, 7.66, 43.32], [3.19, 5.58, 40.99], [-6.28, 9.22, 40.99], [-7.06, 6.62, 40.99], [0.94, 2.47, 38.66], [-4.04, 12.34, 38.66], [2.46, 7.66, 38.66], [3.19, 5.57, 36.31], [-6.27, 9.21, 36.33], [-7.07, 6.63, 36.36], [0.97, 2.43, 34.01], [-4.06, 12.33, 34.0], [-2.02, 1.5, 34.02], [3.13, 5.55, 31.72], [-6.22, 9.14, 31.7], [-7.07, 6.55, 31.62], [-0.45, 6.63, 52.6], [-1.31, 4.0, 52.42], [-3.4, 5.6, 52.77], [-2.7, 3.5, 50.32], [0.99, 7.14, 50.32], [0.23, 4.55, 50.29], [-0.45, 6.62, 47.97], [-1.25, 4.02, 47.97], [-3.42, 5.58, 47.97], [-2.69, 3.5, 45.65], [0.99, 7.14, 45.64], [0.22, 4.54, 45.64], [-0.45, 6.62, 43.32], [-1.25, 4.02, 43.32], [-3.42, 5.58, 43.32], [-2.69, 3.5, 40.99], [0.99, 7.14, 40.99], [0.22, 4.54, 40.99], [-0.45, 6.62, 38.66], [-1.25, 4.02, 38.66], [-3.42, 5.58, 38.66], [-2.7, 3.53, 36.34], [1.0, 7.15, 36.38], [0.22, 4.53, 36.36], [-0.39, 6.6, 34.08], [-1.24, 4.03, 34.06], [-3.39, 5.58, 33.91], [-2.43, 3.36, 31.31], [0.66, 7.06, 30.63], [0.22, 4.64, 31.86]], "largest_force_eV_per_A": 0.041}, "notes_on_the_results": {"warnings": ["In the slab of YNiBi, the elements' potentials have shifted from the bulk's by amounts that differ by 0.27 eV, and their mean places its edges."]}, "run_times": ["structure search with the learned potential PET-MAD and D3 (186 atoms): 437 s on 16 vCPUs (AMD EPYC).", "r²SCAN+rVV10 potentials and edges of a bulk crystal in our DFT code, 2 runs (3 to 8 atoms): 5 to 10 s each on 16 vCPUs (AMD EPYC).", "HSE06 band edges of a bulk crystal in our DFT code, 2 runs (3 to 8 atoms): 12 to 21 s each on 16 vCPUs (AMD EPYC).", "r²SCAN+rVV10 relaxation of a slab in our DFT code, 3 runs (90 to 186 atoms): 98 to 732 s each on 16 vCPUs (Intel Xeon).", "r²SCAN+rVV10 single point of a slab in our DFT code, 3 runs (90 to 186 atoms): 50 to 606 s each on 16 vCPUs (AMD EPYC, Intel Xeon)."]}